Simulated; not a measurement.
{"film": "amorphous InGaZnO₄ (cooled at 270 K/ps)", "defect": "one H in an oxygen vacancy", "series": "Single H atoms in oxygen vacancies in amorphous InGaZnO₄ (cooled at 270 K/ps), from site to site", "method": "Plane-wave PAW DFT in our DFT code, at the one k-point (¼, ¼, ¼) and at the film's own fixed lattice. r²SCAN found the structures, with the middle of a smooth cutoff at 330 eV in the searches and then at 540 eV. HSE06, DD-PBE0 and HISS are single points at those structures, at 510 eV. DD-PBE0 has 1/ε∞ = 0.279 of exact exchange, by the film's calculated ε∞, and HISS is a double range-separated hybrid. An even number of electrons was relaxed without spin, and then tested for a lower magnetic state in r²SCAN, but in the hybrids only at saddles with a narrow gap. \"HSE06, relaxed\" is no single point, but has each structure converged again in HSE06. At each charge DFT relaxed starting structures about the site, and for a full shell that stayed there a learned potential proposed more. The lowest form at the site was taken, which needn't be the lowest in the cell. Where hops were searched, it then settled, step by step, into any lower minimum that it reaches with its electrons kept, either over less than 0.2 eV or, if that minimum is no hop away, by a way no higher than its lowest hop. Values are for the settled form unless they say otherwise. Only forms with the H on metal were searched, and a hydroxyl beside trapped electrons may lie lower. Further electrons count as the defect's if a metal within 4.2 Å of the H has a good share of them, so their trap may be a new bond beside it. Some starts at −1 moved metals or an O by 1 to 3 Å to make room for one, and how fast such a form arises is unknown. The learned potential followed up only the first round of those starts, and only where that gave a new or lower form. A hop moves an O or H by over 1.5 Å to another site, or changes what an H is bonded to. It keeps any trapped electrons at every minimum and saddle on its way, and in r²SCAN has a barrier back of at least 0.15 eV. Its barrier is r²SCAN's highest saddle over the start, with no zero-point energy or correction for images. Where it has several, those within 0.1 eV of that one were tested too, and some lower ones, as where its prefactor is large. Its rate adds the waiting time over any of them that lengthens the wait by a quarter or more in some method. An untested one may still be the slowest. A rate is along that one way, and counts no time in any minimum but the start. A hop's end may fall further. A single hop may be undone, so these aren't the activation energies of diffusion. Climbing-image nudged elastic bands (NEBs) ran towards the likeliest neighbouring minima. A saddle was sought at each hump, and any that converged was relaxed down both sides, until saddles, or NEBs with no hump, joined the two ends, or a few rounds had run. The lowest hops found are given, with each sort of end in turn. Rates are from harmonic transition-state theory with quantum modes and no thermal expansion, times Skodje and Truhlar's tunnelling factor for a parabolic barrier. A prefactor is one saddle's rate divided by exp(−barrier/kT), so it includes the zero-point energy, which the barrier leaves out. Every method's rate has r²SCAN's prefactor, in which any other mode within 15 cm⁻¹ of zero counts as 15. The modes are the whole cell's, at the lower cutoff. Structures and charges are r²SCAN's. In, Ga and Zn count as bonded to O within 2.65, 2.35 and 2.5 Å, and to H within 2.45, 2.2 and 2.25. A bond to O is broken or made if it passes that by 0.15 Å on both sides. Coordinates are in Å from the O, the vacant site, the H or the middle of two H.", "film's_making": "The film is modelled by 8 cubic, periodic and stoichiometric cells of 168 atoms, with no surface and no hydrogen of their own. A learned potential cooled each from a melt, at 270 K/ps from 1,900 to 700 K, at no pressure. r²SCAN relaxed the cells to zero pressure, though a cube keeps a shear stress of about 1 GPa, and aged them: it put a vacancy (neutral, and +2) or a proton at each O, or a hydride beside each metal atom, relaxed, undid that and relaxed again, and kept any form that was over 0.04 eV lower with no O–O or metal–metal bond. A wider search can still find lower ones. A sputtered or ALD film isn't made so, and its structure may differ.", "known_errors": "At 34 sites r²SCAN's search was repeated with twice the effort and another seed. Of their 50 lowest barriers, 37 stayed within 0.05 eV. The rest moved by a median of 24%, and three several-fold, mostly as the defect began in another form. At the full cutoff and with opposite finite differences, 12 hops' r²SCAN prefactors moved by 0.08 of a decade (root mean square; 20%), but the harmonic approximation itself wasn't tested. Converged again in cells eight times as large, in r²SCAN at the lower cutoff, 61 barriers moved by 0.10 eV (root mean square; 12% of their mean), and most where the defect rearranges the film widely. Nine more had saddles whose filled level lay over r²SCAN's conduction edge or within 0.3 eV of it, and at least four of those ionised. Even with their electrons kept at the defect, the nine fell by 25% on average (17% in HSE06 at those structures), and two by over 75%. At the same structures, 31 r²SCAN barriers differed in VASP by 0.05 eV (root mean square; 6%). Against the RPA at the same structures, 36 barriers of defects with H were on average 12% lower in r²SCAN, and 7 to 8% in HSE06 and DD-PBE0, while HISS's scattered by 12%. For 24 of bare vacancies, the root mean square difference was 5% in HSE06 and DD-PBE0, 10% in r²SCAN and 14% in HISS.", "lab_check": "We found no measured barrier or rate that is known to be this defect's, so these values are unchecked. Models of films' anneals and transistors' drift that were built on like calculations have missed their tests against measurements.", "cell": {"atoms": "In24 Ga24 Zn24 O96", "side_Å": 12.96, "film's_density_g/cm³": 5.75}, "site": "cell 8, site 125 (InZn3), an O that was chosen at random, apart from its cell's others", "charges": [{"charge": "+1", "start": {"vacant_O_site_in_the_perfect_film": {"its_metals_(and_how_many_O_each_has)": "Zn at 1.89 Å (4 O), Zn at 1.95 Å (4 O), Zn at 2.10 Å (5 O), In at 2.17 Å (6 O)", "Bader_charge_e": -1.29, "electron's_potential_energy_over_the_mean_at_O_eV": -0.12}, "hydrogen_is": "H on metal", "hydrogen": [{"nearest_O_Å": 2.789, "its_metals": "Zn at 1.66 Å (3 O), Zn at 1.76 Å (3 O)", "Bader_charge_e": -0.45}]}, "search": "36 relaxations at neighbouring places, 28 NEBs and 34 saddles", "hops": [{"hop": "H moves among the metals", "saddles_on_the_way": 1, "H_moves_Å": [1.81], "film's_change": {"furthest_move": "O by 1.41 Å", "move_over_0.5_Å": "3 O and 1 Ga", "bonds_broken": "1 Ga–O and 1 Zn–O", "bonds_made": "4 Zn–O"}, "saddle": {"its_unstable_mode_moves_most": "O", "hydrogen": [{"nearest_O_Å": 2.504, "its_metals": "Zn at 1.72 Å (3 O), Zn at 1.77 Å (3 O)", "Bader_charge_e": -0.44}], "moving_O's_metals": "Ga at 1.86 Å (5 O), Zn at 1.98 Å (4 O), Zn at 2.11 Å (3 O)", "atoms_within_3.5_Å_of_the_moving_O_xyz": "O 0.00 0.00 0.00; Ga -1.21 0.18 -1.40; Zn 1.94 -0.40 -0.11; Zn -0.05 -0.02 2.11; H 0.13 -1.71 1.83; Zn -1.32 -2.03 0.85; O 2.19 1.50 0.37; Ga 0.68 2.51 0.71; O -2.60 -0.82 -0.12; O 0.13 1.87 2.33; O -0.11 0.84 -2.90; Zn 1.63 1.18 -2.32; O -1.36 -1.52 -2.35; O -0.87 3.00 -0.17; O 2.65 -0.49 -1.93; O -2.54 1.36 -1.87", "imaginary_wavenumber_cm⁻¹": 70}, "end": {"hydrogen_is": "H on metal", "hydrogen": [{"nearest_O_Å": 2.488, "its_metals": "Zn at 1.63 Å (3 O), Zn at 1.87 Å (4 O)", "Bader_charge_e": -0.43}]}, "end_over_the_start_eV": {"r²SCAN": 0.16, "HSE06": 0.17, "DD-PBE0": 0.17, "HISS": 0.15, "HSE06, relaxed": 0.18}, "barrier_eV": {"r²SCAN": 0.33, "HSE06": 0.38, "DD-PBE0": 0.39, "HISS": 0.41, "HSE06, relaxed": 0.39}, "barrier's_range_across_methods": {"eV": 0.08, "percent_of_their_mean": 22}, "zero-point_change_eV": -0.02, "rates": {"100 °C": {"prefactor_THz": 20.0, "log10_of_the_rate_per_second": {"r²SCAN": 8.8, "HSE06": 8.2, "DD-PBE0": 8.1, "HISS": 7.7, "HSE06, relaxed": 8.1}, "range_in_decades": 1.1, "H's_rate_over_D's": 1.0}, "250 °C": {"prefactor_THz": 19.0, "log10_of_the_rate_per_second": {"r²SCAN": 10.1, "HSE06": 9.6, "DD-PBE0": 9.6, "HISS": 9.3, "HSE06, relaxed": 9.5}, "range_in_decades": 0.8, "H's_rate_over_D's": 1.0}, "400 °C": {"prefactor_THz": 18.0, "log10_of_the_rate_per_second": {"r²SCAN": 10.8, "HSE06": 10.4, "DD-PBE0": 10.4, "HISS": 10.2, "HSE06, relaxed": 10.4}, "range_in_decades": 0.6, "H's_rate_over_D's": 1.0}}}, {"hop": "from H on metal to a hydroxyl", "saddles_on_the_way": 2, "H_moves_Å": [1.9], "film's_change": {"furthest_move": "Zn by 0.67 Å", "move_over_0.5_Å": "1 Zn and 1 O", "bonds_broken": "2 Zn–O", "bonds_made": "1 Zn–O"}, "saddle": {"its_unstable_mode_moves_most": "H", "hydrogen": [{"nearest_O_Å": 1.458, "its_metals": "Zn at 1.81 Å (3 O), Zn at 1.94 Å (3 O)", "Bader_charge_e": -0.02}], "atoms_within_3.5_Å_of_the_moving_H_xyz": "H 0.00 0.00 0.00; O 0.04 1.04 -1.02; Zn 0.15 0.24 1.79; Zn -1.23 -1.46 0.36; Ga -1.40 0.68 -2.14; O -2.57 -0.33 -0.72; Ga 0.46 2.67 0.06; Zn 2.70 0.05 -0.41; O 2.13 1.79 0.20; O -0.12 2.16 1.76; Zn 1.39 1.35 -2.63; O -0.65 -3.23 -0.41; O -1.38 -1.10 -2.91; In 1.44 -3.11 0.01", "imaginary_wavenumber_cm⁻¹": 1181}, "end": {"hydrogen_is": "a hydroxyl", "hydrogen": [{"nearest_O_Å": 0.983, "next_O_Å": 2.5, "between_those_O_Å": 2.55, "nearest_O's_metals": "Ga at 1.90 Å (5 O), Ga at 2.11 Å (5 O), Zn at 2.18 Å (4 O)", "Bader_charge_e": 0.52}], "trapped_electrons": {"of_the_highest_filled_level": "Zn with 3 O has 21% (and gains 0.59 e), Zn with 3 O has 17% (and gains 0.49 e)", "closest_of_those_metals": "Zn–Zn at 2.53 Å, against 3.15 in the perfect film"}}, "end_over_the_start_eV": {"r²SCAN": 0.34, "HSE06": 0.33, "DD-PBE0": 0.35, "HISS": 0.49}, "barrier_eV": {"r²SCAN": 1.07, "HSE06": 1.16, "DD-PBE0": 1.2, "HISS": 1.36, "HSE06, relaxed": 1.16}, "barrier's_range_across_methods": {"eV": 0.29, "percent_of_their_mean": 24}, "zero-point_change_eV": -0.08, "rates": {"100 °C": {"prefactor_THz": 230.0, "log10_of_the_rate_per_second": {"r²SCAN": -0.1, "HSE06": -1.3, "DD-PBE0": -1.8, "HISS": -4.0, "HSE06, relaxed": -1.3}, "range_in_decades": 3.9, "H's_rate_over_D's": 3.2}, "250 °C": {"prefactor_THz": 88.0, "log10_of_the_rate_per_second": {"r²SCAN": 3.6, "HSE06": 2.8, "DD-PBE0": 2.4, "HISS": 0.8, "HSE06, relaxed": 2.8}, "range_in_decades": 2.8, "H's_rate_over_D's": 2.0}, "400 °C": {"prefactor_THz": 61.0, "log10_of_the_rate_per_second": {"r²SCAN": 5.8, "HSE06": 5.1, "DD-PBE0": 4.8, "HISS": 3.6, "HSE06, relaxed": 5.1}, "range_in_decades": 2.2, "H's_rate_over_D's": 1.7}}, "notes": ["At the end, relaxing in HSE06 led to another structure, with a move of 1.1 Å, so that has no value."]}, {"hop": "from H on metal to a hydroxyl", "saddles_on_the_way": 2, "H_moves_Å": [2.82], "film's_change": {"furthest_move": "In by 2.93 Å", "move_over_0.5_Å": "3 In, 9 O and 1 Zn", "bonds_broken": "7 In–O, 1 Ga–O and 3 Zn–O", "bonds_made": "2 In–O and 7 Zn–O"}, "saddle": {"its_unstable_mode_moves_most": "H", "hydrogen": [{"nearest_O_Å": 1.538, "its_metals": "In at 1.77 Å (3 O), Zn at 1.92 Å (4 O)", "Bader_charge_e": -0.08}], "atoms_within_3.5_Å_of_the_moving_H_xyz": "H 0.00 0.00 0.00; O -1.24 -0.49 -0.76; In 1.64 -0.05 0.67; Zn -1.41 1.30 -0.01; Zn -0.69 -2.15 0.01; Zn -0.84 -0.37 -2.65; O 1.07 -0.05 -2.68; O -0.17 2.92 -0.37; O 1.93 -2.25 -0.22; O -2.59 0.72 1.42; O -0.14 -2.81 1.67; O 2.99 1.37 -0.01; Zn 1.82 2.78 -0.61", "imaginary_wavenumber_cm⁻¹": 556}, "end": {"hydrogen_is": "a hydroxyl", "hydrogen": [{"nearest_O_Å": 0.988, "next_O_Å": 1.76, "between_those_O_Å": 2.55, "nearest_O's_metals": "Zn at 1.96 Å (4 O), Zn at 2.01 Å (4 O), Zn at 2.13 Å (5 O)", "Bader_charge_e": 0.6}], "trapped_electrons": {"of_the_highest_filled_level": "In with 3 O has 22% (and gains 0.69 e), In with 4 O has 14% (and gains 0.45 e)", "closest_of_those_metals": "In–In at 2.72 Å, against 5.28 in the perfect film"}}, "end_over_the_start_eV": {"r²SCAN": -0.75, "HSE06": -1.1, "DD-PBE0": -1.16, "HISS": -1.39, "HSE06, relaxed": -1.08}, "barrier_eV": {"r²SCAN": 1.43, "HSE06": 1.35, "DD-PBE0": 1.34, "HISS": 1.28, "HSE06, relaxed": 1.36}, "barrier's_range_across_methods": {"eV": 0.16, "percent_of_their_mean": 11}, "zero-point_change_eV": -0.03, "rates": {"100 °C": {"prefactor_THz": 540.0, "log10_of_the_rate_per_second": {"r²SCAN": -4.6, "HSE06": -3.4, "DD-PBE0": -3.4, "HISS": -2.5, "HSE06, relaxed": -3.6}, "range_in_decades": 2.1, "H's_rate_over_D's": 1.7}, "250 °C": {"prefactor_THz": 480.0, "log10_of_the_rate_per_second": {"r²SCAN": 0.9, "HSE06": 1.7, "DD-PBE0": 1.7, "HISS": 2.4, "HSE06, relaxed": 1.6}, "range_in_decades": 1.5, "H's_rate_over_D's": 1.5}, "400 °C": {"prefactor_THz": 450.0, "log10_of_the_rate_per_second": {"r²SCAN": 3.9, "HSE06": 4.6, "DD-PBE0": 4.6, "HISS": 5.1, "HSE06, relaxed": 4.5}, "range_in_decades": 1.2, "H's_rate_over_D's": 1.4}}}]}], "note_on_the_runs": "A run of rough relaxations has up to four, with the time of all and the steps of the longest.", "run_times": ["rough r²SCAN relaxations of a search, in our DFT code, 9 runs (168 atoms): 307 to 668 s each on 8 vCPUs (AMD EPYC).", "rough r²SCAN bands, with their saddles and descents, in our DFT code, 28 runs (168 atoms): 234 to 1,944 s each on 8 vCPUs (AMD EPYC, Intel Xeon).", "r²SCAN saddle search and single point, in our DFT code, 3 runs (168 atoms): 292 to 347 s each on 8 vCPUs (AMD EPYC).", "single points in HSE06, DD-PBE0, HISS, with the search for lower states, in our DFT code, 6 runs (168 atoms): 40 to 50 s each on one H200.", "HSE06 saddle search and single point, in our DFT code, 3 runs (168 atoms): 28 to 33 s each on one H200.", "r²SCAN relaxation and single point, in our DFT code, 3 runs (168 atoms): 263 to 338 s each on 8 vCPUs (AMD EPYC).", "HSE06 relaxation and single point, in our DFT code, 3 runs (168 atoms): 24 to 28 s each on one H200.", "the whole cell's rough r²SCAN force constants, by finite differences, in our DFT code, 4 runs (168 atoms): 184 to 414 s each on one H200."]}